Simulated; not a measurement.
{"formula": "SrTi2F10", "space_group": "C2/c", "property": "Bader charges", "method": {"name": "r²SCAN, with Bader's analysis of the density", "program": "our DFT code", "known_error": "In our tests on over 100 crystals, our DFT code's and VASP's mean charges of an element differed by 0.01 e in the median, and by about 0.3 e at most, in perchlorates, where our DFT code's match a calculation with all the electrons."}, "notes": ["Sites are numbered by element in the order of the structure's list, and are given only where an element's atoms differ by 0.05 e or more.", "A Bader charge is not an oxidation state: in a salt it's usually smaller, and in an alloy it also counts how the atoms share the space.", "Our own script averages the atoms' charges, and gives any maximum of the density on a bond between two like atoms of a non-metal or metalloid to those atoms.", "The remaining notes are on the crystal's structure and ground state.", "The gap of a halide in r²SCAN is typically 25 to 35% too narrow, by our tests."], "structure": {"cell": {"a": 5.72, "b": 14.592, "c": 8.345, "beta": 106.57}, "sites": [["Sr", "4e", 0, 0.0758, 0.25], ["Ti", "8f", 0.1912, 0.3472, 0.0965], ["F", "4e", 0, 0.3029, 0.25], ["F", "4e", 0, 0.8039, 0.25], ["F", "8f", 0.1021, 0.3632, 0.5592], ["F", "8f", 0.1487, 0.2088, 0.0736], ["F", "8f", 0.1808, 0.057, 1.0025], ["F", "8f", 0.2281, 0.44, 0.2503]], "relaxed_in": "r²SCAN", "starting_structure": "a guess, made by putting other elements into a known structure and scaling its cell"}, "values": {"mean_charges_e": {"Sr": 1.79, "Ti": 2.54, "F": -0.69}, "charges_of_unlike_sites_e": {"F1": -0.7, "F2": -0.7, "F3": -0.67, "F4": -0.71, "F5": -0.69, "F6": -0.66}, "mean_basin_volumes_Å3": {"Sr": 16.8, "Ti": 6.5, "F": 13.7}}, "ground_state": {"method": "r²SCAN", "program": "our DFT code", "energy_above_hull_meV_per_atom": 20, "magnetic_order": "none"}, "run_times": {"this_property": ["Our DFT code, r²SCAN single point with Bader charges (26 atoms, 144 k-points): 17 s on 16 vCPUs (AMD EPYC)."]}}